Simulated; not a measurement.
{"formula": "FrFe2Te3", "space_group": "Cmcm", "property": "magnetic ground state among collinear orders", "method": {"name": "r²SCAN+rVV10", "program": "dft", "known_error": "On insulators without a U in our tests, it told rightly whether a magnet has a net moment or is an antiferromagnet in 124 of 135, missed measured ordered moments by 0.4 μB on average, and gave an order to 9 of 22 that really have none."}, "notes": ["The moments are spins alone, and a site's is that within a sphere whose radius is about 0.4 of its atom's shortest bond.", "The values with spin–orbit coupling rest on a further run, with no atom moved and the spins started along c. All the others leave it out.", "Nearly all the compounds of Fr from which the hull is built are copies of like elements' compounds, so a missing competing phase is likelier than usual.", "r²SCAN's large moments can open a gap in a chalcogenide or pnictide of Fe, Co or Ni that is really a metal, as FeSe is, though a real gap may also be over twice as wide."], "caution": "Some of these results are doubtful; see the notes after them.", "structure": {"cell": {"a": 10.445, "b": 12.636, "c": 6.082}, "sites": [["Fr", "4c", 0, 0.1534, 0.25], ["Fe", "8e", 0.37, 0, 0], ["Te", "4c", 0, 0.63, 0.25], ["Te", "8g", 0.2344, 0.8832, 0.25]], "relaxed_in": "r²SCAN+rVV10", "starting_structure": "a guess, made by putting other elements into another crystal's structure, with its cell estimated from like compounds, by learned potentials and a fit to DFT's volumes"}, "values": {"magnetic_order": "antiferromagnetic", "kind_of_order_is_decided_in_this_method": true, "net_moment_μB_per_formula_unit": 0.0, "site_moments_μB": {"Fe": [3.22, -3.22]}, "with_spin_orbit": {"sizes_of_spin_moments_μB": {"Fe": 3.21}}, "without_it_on_the_same_k_points": {"sizes_of_spin_moments_μB": {"Fe": 3.22}}, "list_of_orders": [{"order": "the ground state's order (spins opposed in none of the Fe–Fe pairs at 2.72 Å, all at 3.04 Å and half at 6.80 Å)", "energy_meV_per_magnetic_atom": -391}, {"order": "spins opposed in none of the Fe–Fe pairs at 2.72 Å, all at 3.04 Å and all at 6.80 Å", "energy_meV_per_magnetic_atom": -390}, {"order": "spins opposed in none of the Fe–Fe pairs at 2.72 Å, all at 3.04 Å and none at 6.80 Å", "energy_meV_per_magnetic_atom": -388}, {"order": "spins opposed in all of the Fe–Fe pairs at 2.72 Å, all at 3.04 Å and none at 6.80 Å", "energy_meV_per_magnetic_atom": -202}, {"order": "parallel spins", "energy_meV_per_magnetic_atom": 0}]}, "ground_state": {"method": "r²SCAN+rVV10", "program": "dft", "energy_above_hull_meV_per_atom": 0}, "notes_on_the_results": {"notes": ["By their coarse meshes of k-points, the list's energies can be several meV off.", "Spins are parallel out to 2.72 Å, and opposed in all of the Fe–Fe pairs at 3.04 Å and in all at 4.08 Å.", "This is the lowest state found from 28 collinear starts. The list's distances and energies, per Fe, are from rougher runs with fewer k-points, on one structure close to the final one. With the two compared states relaxed and with the full k-points, this state lies 325 meV per Fe below parallel spins. The list leaves out further states, from −202 up. In the list, the states at −202 and 0 are metals."]}}